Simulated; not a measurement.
{"material": "Pnma BiCuS₂(001) on F-43m AlSb(100)", "family": "junctions of semiconductors and insulators", "design": {"substrate": "AlSb", "film": "BiCuS2", "fit": 1}, "method": "One abrupt interface between two stoichiometric slabs in vacuum, at 0 K, with the film strained to the substrate. Indices are on the axes of each space group's standard setting. Each crystal was relaxed beforehand in r²SCAN+rVV10 in VASP. The learned potential PET-MAD ranked its faces and endings, and with D3 chose the arrangement, and but for magnetic metals and some other magnets set the film's thinning and inner displacements and each slab's far face, which DFT holds as they are. r²SCAN+rVV10 in our DFT code (PAW, 480 eV, dipole correction) relaxed up to 6 Å on each side of the interface, and the same atoms of each slab alone, for up to three pairs of endings. The values are those of the pair with the highest work of separation less the cost of its two cuts, which is the potential's less what the bare slabs gain in DFT. Band edges are those of the unstrained bulk crystals in HSE06, plus any spin–orbit shift, lined up by the atoms' potentials in each slab's middle, and followed to the interface along any field there. The spin–orbit shifts of BiCuS₂ are HSE06's own, on that build. They're how far the whole zone's edges move, against the mean potential, when the coupling is turned on. The spin–orbit shifts of AlSb are from r²SCAN in VASP.", "check_against_measurements": {"summary": "The valence offsets were compared with published measurements on 103 pairs, whatever face was measured, and the conduction offsets on 40, many of them derived from measured gaps. They were 0.91 and 0.93 eV off (root mean square). Half of the valence offsets were within 0.38 eV, but 19 missed by over 1 eV, and the worst by 3.9 eV. Sorted afterwards, those with a face that is said to be made neutral by a partly filled plane, or with a warning of a field, did no better than predicting no change, and those with a gap of over 6 eV were about 1.2 eV off. The work and the dipole are unchecked. About a fifth of the library was added after this comparison: most of its magnets, ordered alloys and semimetals, every crystal of over 24 atoms, and those with Pr, Nd or a noble gas.", "properties": {"valence offset": {"bar": "missed, with a mean error in a change of 0.92 eV, against a bar of 0.35 and 1.76 for predicting no change", "least_change_taken_as_resolved": "0.95 eV"}, "conduction offset": {"bar": "missed, with a mean error in a change of 0.70 eV, against a bar of 0.35 and 1.42 for predicting no change", "least_change_taken_as_resolved": "0.95 eV"}}}, "known_limit": "Our DFT code often warns that a k-mesh, which is shifted off Γ, lacks the crystal's symmetry. For 107 bulk crystals with that warning, the HSE06 gaps were within 0.1 eV of VASP's. Its effect on the slabs is untested.", "warnings": ["Nothing tests how far the two crystals would react in time, or whether this interface could be grown. Other faces, endings or oxygen contents can give very different values."], "caution": "Some of these results are doubtful; see the notes after them.", "substrate": {"formula": "AlSb", "space_group": "F-43m", "lattice_lengths_A": [6.165, 6.165, 6.165], "face": "(100)", "cells_in_the_ending": 2, "outer_planes_before_relaxing": "Al, Sb₂ at 1.5 Å", "on_the_relaxed_bare_face": "each element's outermost atom lies at a depth of 0.0 Å for Sb and 0.4 Å for Al", "hse06_gap_eV": 1.55, "r2scan_rvv10_gap_without_spin_orbit_coupling_eV": 1.45, "spin_orbit_coupling_included": true, "bare_ionisation_energy_eV": 5.19, "bare_electron_affinity_eV": 3.64}, "film": {"formula": "BiCuS2", "space_group": "Pnma", "lattice_lengths_A": [6.179, 3.892, 14.384], "face": "(001)", "cells_in_the_ending": 1, "outer_planes_before_relaxing": "CuS, S at 1.2 Å, Bi at 1.7 Å", "on_the_relaxed_bare_face": "each element's outermost atom lies at a depth of 0.0 Å for S, 0.7 Å for Cu and 1.8 Å for Bi", "note": "The lattice lengths are the unstrained crystal's, and the bare levels the strained film's.", "hse06_gap_eV": 1.08, "r2scan_rvv10_gap_without_spin_orbit_coupling_eV": 0.73, "spin_orbit_coupling_included": true, "bare_ionisation_energy_eV": 5.9, "bare_electron_affinity_eV": 4.82}, "fit": "5 cells of BiCuS₂(001) on 6 of AlSb(100), with [100] along [001], in 114.0 Å² and 256 atoms; the film is strained by −0.2% and −5.0% in the plane and +3.3% along its normal", "values": {"valence_offset_eV": -0.75, "conduction_offset_eV": -1.22, "work_of_separation_J_per_m2": 0.83, "shortest_distance_across_A": 2.26, "interface_dipole_eV": -0.04, "alignment": "staggered (type II), with the lower conduction edge in BiCuS₂ and the higher valence edge in AlSb"}, "standard_errors": {}, "definitions": {"valence_offset_eV": "The film's valence edge less the substrate's.", "conduction_offset_eV": "The film's conduction edge less the substrate's.", "work_of_separation_J_per_m2": "The energy to part the interface into two relaxed slabs, with the film still strained.", "shortest_distance_across_A": "The shortest distance between an atom of the substrate and one of the film.", "interface_dipole_eV": "How far joining raises the film's levels against the substrate's, from where a common vacuum level puts them."}, "search": ["the learned potential PET-MAD, with D3's dispersion, relaxed 32 placings of 2 pairs of endings, and has a work of separation of 0.75 J/m² for this one", "AlSb(100) is made neutral by a partly filled outer plane, and ends, before relaxing and in 2 cells of its face, in Al, Sb₂ at 1.5 Å", "BiCuS₂ ends, before relaxing and in one cell of its face, in CuS, S at 1.2 Å, Bi at 1.7 Å"], "other_endings": null, "bonding": "shortest distance across 2.26 Å (S–Al, the film's atom first); contacts within 1.17 times their covalent radii and 0.7 Å of both atoms' shortest: S–Al 5.3 per nm² at 2.26–2.43 Å, S–Sb 0.9 per nm² at 2.49 Å, Cu–Sb 3.5 per nm² at 2.59–2.66 Å, Cu–Al 0.9 per nm² at 2.60 Å", "structure": {"cell_A": [[4.359, 4.359, 0.0], [-13.078, 13.078, 0.0], [0.0, 0.0, 67.2]], "symbols": "Al Sb Sb Al Al Sb Sb Al Al Sb Sb Al Al Sb Sb Al Al Sb Sb Al Al Sb Sb Al Al Sb Sb Al Al Sb Sb Al Al Sb Sb Al Al Sb Sb Al Al Sb Sb Al Al Sb Sb Al Al Sb Sb Al Al Sb Sb Al Al Sb Sb Al Al Sb Sb Al Al Sb Sb Al Al Sb Sb Al Al Sb Sb Al Al Sb Sb Al Al Sb Sb Al Al Sb Sb Al Al Sb Sb Al Al Sb Sb Al S Cu S Bi Bi S Cu S S Cu S Bi Bi S Cu S S Cu S Bi Bi S Cu S S Cu S Bi Bi S Cu S S Cu S Bi Bi S Cu S S Cu S Bi Bi S Cu S S Cu S Bi Bi S Cu S S Cu S Bi Bi S Cu S S Cu S Bi Bi S Cu S S Cu S Bi Bi S Cu S S Cu S Bi Bi S Cu S S Cu S Bi Bi S Cu S S Cu S Bi Bi S Cu S S Cu S Bi Bi S Cu S S Cu S Bi Bi S Cu S S Cu S Bi Bi S Cu S S Cu S Bi Bi S Cu S S Cu S Bi Bi S Cu S S Cu S Bi Bi S Cu S S Cu S Bi Bi S Cu S", "substrate_atoms": 96, "positions_from_the_learned_potential_A": [[0.01, 0.04, 8.09], [1.92, 4.37, 7.35], [-1.9, 4.37, 7.36], [-10.88, 15.27, 8.94], [-2.18, 2.19, 8.94], [0.01, 2.14, 10.53], [0.01, 6.58, 10.53], [-0.0, 0.0, 12.07], [-0.0, 4.36, 12.07], [2.18, 4.36, 13.61], [-2.18, 4.36, 13.61], [2.18, 2.18, 15.15], [-2.18, 2.18, 15.15], [0.0, 2.18, 16.69], [0.0, 6.54, 16.69], [0.0, 0.0, 18.23], [0.0, 4.36, 18.23], [2.18, 4.36, 19.77], [-2.18, 4.36, 19.77], [2.18, 2.18, 21.31], [-2.18, 2.18, 21.31], [0.0, 2.18, 22.85], [0.0, 6.54, 22.85], [0.0, 0.0, 24.4], [-0.0, 4.36, 24.4], [2.18, 4.4, 25.9], [-2.16, 4.39, 25.86], [2.1, 2.24, 27.47], [-2.12, 2.25, 27.41], [-0.06, 2.29, 29.08], [0.1, 6.82, 28.91], [0.58, 4.6, 30.36], [-4.35, 4.4, 8.09], [-2.44, 8.73, 7.35], [-6.26, 8.73, 7.36], [-2.16, 6.55, 8.94], [-6.54, 6.55, 8.94], [-4.35, 6.5, 10.53], [-4.35, 10.94, 10.53], [-4.36, 4.36, 12.07], [-4.36, 8.72, 12.07], [-2.18, 8.72, 13.61], [-6.54, 8.72, 13.61], [-2.18, 6.54, 15.15], [-6.54, 6.54, 15.15], [-4.36, 6.54, 16.69], [-4.36, 10.9, 16.69], [-4.36, 4.36, 18.23], [-4.36, 8.72, 18.23], [-2.18, 8.72, 19.77], [-6.54, 8.72, 19.77], [-2.18, 6.54, 21.31], [-6.54, 6.54, 21.31], [-4.36, 6.54, 22.85], [-4.36, 10.9, 22.85], [-4.36, 4.36, 24.4], [-4.36, 8.72, 24.4], [-2.22, 8.66, 25.93], [-6.55, 8.69, 25.95], [-2.11, 6.47, 27.49], [-6.46, 6.47, 27.46], [-4.32, 5.89, 28.93], [-4.38, 10.39, 28.83], [-4.25, 8.13, 30.35], [-8.71, 8.76, 8.09], [-6.8, 13.09, 7.35], [-10.62, 13.09, 7.36], [-6.52, 10.91, 8.94], [-10.89, 10.91, 8.94], [-8.71, 10.86, 10.53], [-8.71, 15.3, 10.53], [-8.72, 8.72, 12.07], [-8.72, 13.08, 12.07], [-6.54, 13.08, 13.61], [-10.9, 13.08, 13.61], [-6.54, 10.9, 15.15], [-10.9, 10.9, 15.15], [-8.72, 10.9, 16.69], [-8.72, 15.26, 16.69], [-8.72, 8.72, 18.23], [-8.72, 13.08, 18.23], [-6.54, 13.08, 19.77], [-10.9, 13.08, 19.77], [-6.54, 10.9, 21.31], [-10.9, 10.9, 21.31], [-8.72, 10.9, 22.85], [-8.72, 15.26, 22.85], [-8.72, 8.72, 24.4], [-8.72, 13.08, 24.4], [-6.52, 13.09, 25.96], [-10.89, 13.08, 25.96], [-6.67, 10.9, 27.48], [-10.81, 10.9, 27.58], [-8.65, 10.91, 29.23], [-8.75, 15.49, 28.88], [-9.06, 13.31, 30.34], [0.21, 1.19, 59.85], [1.67, 2.66, 59.14], [-9.36, 15.16, 58.51], [-11.92, 12.59, 58.06], [1.86, 2.86, 55.99], [3.66, 4.63, 55.56], [-11.97, 12.54, 54.39], [-10.38, 14.15, 54.25], [-8.2, 16.33, 52.27], [-9.79, 14.72, 52.12], [1.46, 2.43, 50.98], [-0.34, 0.67, 50.49], [-9.73, 14.77, 48.6], [-11.53, 13.01, 48.11], [-0.28, 0.71, 46.97], [2.49, 3.47, 46.82], [0.31, 1.28, 44.85], [1.89, 2.89, 44.7], [-9.35, 15.19, 43.56], [-11.91, 12.59, 43.06], [1.84, 2.85, 41.17], [3.64, 4.61, 40.68], [-11.97, 12.54, 39.54], [-10.38, 14.15, 39.39], [-8.2, 16.33, 37.42], [-9.79, 14.72, 37.26], [1.4, 2.37, 36.28], [-0.24, 0.57, 35.51], [-10.37, 14.08, 33.79], [-11.1, 13.06, 31.41], [-0.08, 0.11, 30.48], [2.37, 3.82, 31.52], [-2.4, 3.8, 59.85], [-0.94, 5.27, 59.14], [1.1, 4.7, 58.51], [-1.46, 2.13, 58.06], [-0.75, 5.47, 55.99], [1.04, 7.25, 55.56], [-1.51, 2.08, 54.39], [0.08, 3.69, 54.25], [2.26, 5.87, 52.27], [0.67, 4.26, 52.12], [-1.16, 5.05, 50.98], [-2.96, 3.28, 50.49], [0.73, 4.31, 48.6], [-1.07, 2.54, 48.11], [-2.9, 3.33, 46.97], [-0.13, 6.08, 46.82], [-2.31, 3.9, 44.85], [-0.72, 5.51, 44.7], [1.11, 4.72, 43.56], [-1.44, 2.12, 43.06], [-0.77, 5.46, 41.17], [1.02, 7.23, 40.68], [-1.51, 2.08, 39.54], [0.08, 3.69, 39.39], [2.26, 5.87, 37.42], [0.67, 4.26, 37.26], [-1.11, 5.12, 36.04], [-2.86, 3.27, 35.69], [1.04, 4.17, 33.84], [-0.79, 2.48, 33.24], [-2.81, 3.24, 32.7], [-0.02, 6.01, 32.27], [-5.02, 6.42, 59.85], [-3.56, 7.89, 59.14], [-1.52, 7.32, 58.51], [-4.08, 4.75, 58.06], [-3.37, 8.09, 55.99], [-1.58, 9.86, 55.56], [-4.13, 4.69, 54.39], [-2.53, 6.31, 54.25], [-0.35, 8.48, 52.27], [-1.94, 6.88, 52.12], [-3.77, 7.66, 50.98], [-5.57, 5.9, 50.49], [-1.88, 6.93, 48.6], [-3.68, 5.16, 48.11], [-5.51, 5.94, 46.97], [-2.74, 8.7, 46.82], [-4.92, 6.51, 44.85], [-3.34, 8.12, 44.7], [-1.5, 7.34, 43.56], [-4.06, 4.74, 43.06], [-3.39, 8.08, 41.17], [-1.59, 9.84, 40.68], [-4.13, 4.69, 39.54], [-2.53, 6.31, 39.39], [-0.35, 8.48, 37.42], [-1.94, 6.88, 37.26], [-3.78, 7.68, 36.08], [-5.56, 5.9, 35.69], [-2.05, 7.05, 33.71], [-3.73, 5.26, 33.03], [-5.14, 5.87, 31.37], [-2.33, 8.56, 31.49], [-7.64, 9.03, 59.85], [-6.17, 10.51, 59.14], [-4.13, 9.93, 58.51], [-6.69, 7.36, 58.06], [-5.99, 10.7, 55.99], [-4.19, 12.48, 55.56], [-6.74, 7.31, 54.39], [-5.15, 8.92, 54.25], [-2.97, 11.1, 52.27], [-4.56, 9.49, 52.12], [-6.39, 10.28, 50.98], [-8.19, 8.51, 50.49], [-4.5, 9.54, 48.6], [-6.3, 7.77, 48.11], [-8.13, 8.56, 46.97], [-5.36, 11.31, 46.82], [-7.54, 9.13, 44.85], [-5.95, 10.74, 44.7], [-4.12, 9.95, 43.56], [-6.68, 7.35, 43.06], [-6.01, 10.69, 41.17], [-4.21, 12.46, 40.68], [-6.74, 7.31, 39.54], [-5.15, 8.92, 39.39], [-2.97, 11.1, 37.42], [-4.56, 9.49, 37.26], [-6.41, 10.23, 36.2], [-8.23, 8.51, 35.72], [-4.6, 10.38, 32.89], [-5.95, 8.38, 31.89], [-8.04, 9.28, 31.2], [-4.91, 11.82, 30.77], [-10.25, 11.65, 59.85], [-8.79, 13.12, 59.14], [-6.75, 12.55, 58.51], [-9.31, 9.98, 58.06], [-8.6, 13.32, 55.99], [-6.81, 15.1, 55.56], [-9.36, 9.93, 54.39], [-7.76, 11.54, 54.25], [-5.59, 13.72, 52.27], [-7.18, 12.11, 52.12], [-9.0, 12.9, 50.98], [-10.8, 11.13, 50.49], [-7.12, 12.16, 48.6], [-8.91, 10.39, 48.11], [-10.74, 11.18, 46.97], [-7.98, 13.93, 46.82], [-10.15, 11.74, 44.85], [-8.57, 13.35, 44.7], [-6.74, 12.57, 43.56], [-9.29, 9.97, 43.06], [-8.62, 13.31, 41.17], [-6.82, 15.08, 40.68], [-9.36, 9.93, 39.54], [-7.76, 11.54, 39.39], [-5.59, 13.72, 37.42], [-7.18, 12.11, 37.26], [-9.01, 12.94, 36.16], [-10.89, 11.27, 35.52], [-6.99, 11.93, 33.95], [-8.78, 10.24, 33.17], [-10.63, 11.06, 32.24], [-7.88, 13.83, 32.24]], "relaxed_positions_A": [[0.01, 0.04, 8.09], [1.92, 4.37, 7.35], [-1.9, 4.37, 7.36], [-10.88, 15.27, 8.94], [-2.18, 2.19, 8.94], [0.01, 2.14, 10.53], [0.01, 6.58, 10.53], [0.0, 0.0, 12.07], [0.0, 4.36, 12.07], [2.18, 4.36, 13.61], [-2.18, 4.36, 13.61], [2.18, 2.18, 15.15], [-2.18, 2.18, 15.15], [0.0, 2.18, 16.69], [0.0, 6.54, 16.69], [0.0, 0.0, 18.23], [0.0, 4.36, 18.23], [2.18, 4.36, 19.77], [-2.18, 4.36, 19.77], [2.18, 2.18, 21.31], [-2.18, 2.18, 21.31], [0.0, 2.18, 22.85], [0.0, 6.54, 22.85], [0.0, 0.0, 24.4], [0.0, 4.36, 24.4], [2.18, 4.38, 25.9], [-2.16, 4.39, 25.86], [2.13, 2.23, 27.46], [-2.08, 2.25, 27.39], [-0.02, 2.28, 29.09], [0.12, 6.67, 28.89], [0.64, 4.55, 30.51], [-4.35, 4.4, 8.09], [-2.44, 8.73, 7.35], [-6.26, 8.73, 7.36], [-2.16, 6.55, 8.94], [-6.54, 6.55, 8.94], [-4.35, 6.5, 10.53], [-4.35, 10.94, 10.53], [-4.36, 4.36, 12.07], [-4.36, 8.72, 12.07], [-2.18, 8.72, 13.61], [-6.54, 8.72, 13.61], [-2.18, 6.54, 15.15], [-6.54, 6.54, 15.15], [-4.36, 6.54, 16.69], [-4.36, 10.9, 16.69], [-4.36, 4.36, 18.23], [-4.36, 8.72, 18.23], [-2.18, 8.72, 19.77], [-6.54, 8.72, 19.77], [-2.18, 6.54, 21.31], [-6.54, 6.54, 21.31], [-4.36, 6.54, 22.85], [-4.36, 10.9, 22.85], [-4.36, 4.36, 24.4], [-4.36, 8.72, 24.4], [-2.21, 8.67, 25.94], [-6.54, 8.69, 25.97], [-2.15, 6.48, 27.5], [-6.4, 6.47, 27.49], [-4.3, 5.8, 28.99], [-4.36, 10.42, 28.84], [-4.28, 8.15, 30.32], [-8.71, 8.76, 8.09], [-6.8, 13.09, 7.35], [-10.62, 13.09, 7.36], [-6.52, 10.91, 8.94], [-10.89, 10.91, 8.94], [-8.71, 10.86, 10.53], [-8.71, 15.3, 10.53], [-8.72, 8.72, 12.07], [-8.72, 13.08, 12.07], [-6.54, 13.08, 13.61], [-10.9, 13.08, 13.61], [-6.54, 10.9, 15.15], [-10.9, 10.9, 15.15], [-8.72, 10.9, 16.69], [-8.72, 15.26, 16.69], [-8.72, 8.72, 18.23], [-8.72, 13.08, 18.23], [-6.54, 13.08, 19.77], [-10.9, 13.08, 19.77], [-6.54, 10.9, 21.31], [-10.9, 10.9, 21.31], [-8.72, 10.9, 22.85], [-8.72, 15.26, 22.85], [-8.72, 8.72, 24.4], [-8.72, 13.08, 24.4], [-6.52, 13.1, 25.97], [-10.89, 13.07, 25.96], [-6.66, 10.9, 27.5], [-10.81, 10.92, 27.59], [-8.66, 10.91, 29.25], [-8.76, 15.51, 28.91], [-9.04, 13.32, 30.38], [0.16, 1.18, 59.84], [1.62, 2.65, 59.12], [-9.41, 15.15, 58.49], [-11.98, 12.58, 58.04], [1.81, 2.85, 55.98], [3.6, 4.62, 55.55], [-12.02, 12.53, 54.38], [-10.43, 14.14, 54.23], [-8.25, 16.32, 52.26], [-9.84, 14.71, 52.11], [1.41, 2.42, 50.97], [-0.39, 0.66, 50.48], [-9.78, 14.76, 48.58], [-11.58, 13.0, 48.1], [-0.33, 0.7, 46.95], [2.44, 3.46, 46.8], [0.26, 1.27, 44.83], [1.84, 2.88, 44.68], [-9.4, 15.18, 43.54], [-11.96, 12.58, 43.05], [1.79, 2.84, 41.15], [3.59, 4.6, 40.67], [-12.02, 12.53, 39.52], [-10.43, 14.14, 39.37], [-8.25, 16.32, 37.4], [-9.84, 14.71, 37.25], [1.37, 2.39, 36.23], [-0.25, 0.55, 35.46], [-10.38, 14.1, 33.79], [-11.09, 13.05, 31.43], [-0.12, 0.11, 30.51], [2.4, 3.79, 31.7], [-2.45, 3.79, 59.84], [-0.99, 5.26, 59.12], [1.05, 4.69, 58.49], [-1.51, 2.12, 58.04], [-0.8, 5.46, 55.98], [0.99, 7.24, 55.55], [-1.56, 2.07, 54.38], [0.03, 3.68, 54.23], [2.21, 5.86, 52.26], [0.62, 4.25, 52.11], [-1.21, 5.04, 50.97], [-3.01, 3.27, 50.48], [0.68, 4.3, 48.58], [-1.12, 2.53, 48.1], [-2.95, 3.32, 46.95], [-0.18, 6.07, 46.8], [-2.36, 3.89, 44.83], [-0.77, 5.5, 44.68], [1.06, 4.71, 43.54], [-1.5, 2.11, 43.05], [-0.83, 5.45, 41.15], [0.97, 7.22, 40.67], [-1.56, 2.07, 39.52], [0.03, 3.68, 39.37], [2.21, 5.86, 37.4], [0.62, 4.25, 37.25], [-1.18, 5.1, 36.04], [-2.91, 3.25, 35.69], [0.92, 4.28, 33.98], [-0.78, 2.53, 33.21], [-2.79, 3.29, 32.7], [-0.03, 6.06, 32.29], [-5.07, 6.41, 59.84], [-3.61, 7.88, 59.12], [-1.57, 7.3, 58.49], [-4.13, 4.74, 58.04], [-3.42, 8.08, 55.98], [-1.63, 9.85, 55.55], [-4.18, 4.68, 54.38], [-2.58, 6.3, 54.23], [-0.4, 8.47, 52.26], [-1.99, 6.87, 52.11], [-3.82, 7.65, 50.97], [-5.62, 5.89, 50.48], [-1.94, 6.92, 48.58], [-3.73, 5.15, 48.1], [-5.56, 5.93, 46.95], [-2.8, 8.69, 46.8], [-4.97, 6.5, 44.83], [-3.39, 8.11, 44.68], [-1.55, 7.33, 43.54], [-4.11, 4.73, 43.05], [-3.44, 8.07, 41.15], [-1.64, 9.83, 40.67], [-4.18, 4.68, 39.52], [-2.58, 6.3, 39.37], [-0.4, 8.47, 37.4], [-1.99, 6.87, 37.25], [-3.82, 7.68, 36.05], [-5.6, 5.9, 35.68], [-2.11, 7.11, 33.64], [-3.76, 5.28, 33.01], [-5.27, 6.03, 31.46], [-2.33, 8.57, 31.4], [-7.69, 9.02, 59.84], [-6.22, 10.5, 59.12], [-4.18, 9.92, 58.49], [-6.74, 7.35, 58.04], [-6.04, 10.69, 55.98], [-4.24, 12.47, 55.55], [-6.79, 7.3, 54.38], [-5.2, 8.91, 54.23], [-3.02, 11.09, 52.26], [-4.61, 9.48, 52.11], [-6.44, 10.27, 50.97], [-8.24, 8.5, 50.48], [-4.55, 9.53, 48.58], [-6.35, 7.76, 48.1], [-8.18, 8.55, 46.95], [-5.41, 11.3, 46.8], [-7.59, 9.12, 44.83], [-6.0, 10.73, 44.68], [-4.17, 9.94, 43.54], [-6.73, 7.34, 43.05], [-6.06, 10.68, 41.15], [-4.26, 12.45, 40.67], [-6.79, 7.3, 39.52], [-5.2, 8.91, 39.37], [-3.02, 11.09, 37.4], [-4.61, 9.48, 37.25], [-6.45, 10.23, 36.18], [-8.27, 8.52, 35.67], [-4.61, 10.27, 32.96], [-6.01, 8.32, 31.84], [-8.19, 9.28, 31.24], [-4.96, 11.74, 30.86], [-10.3, 11.64, 59.84], [-8.84, 13.11, 59.12], [-6.8, 12.54, 58.49], [-9.36, 9.97, 58.04], [-8.65, 13.31, 55.98], [-6.86, 15.09, 55.55], [-9.41, 9.92, 54.38], [-7.82, 11.53, 54.23], [-5.64, 13.71, 52.26], [-7.23, 12.1, 52.11], [-9.05, 12.88, 50.97], [-10.85, 11.12, 50.48], [-7.17, 12.15, 48.58], [-8.96, 10.38, 48.1], [-10.79, 11.17, 46.95], [-8.03, 13.92, 46.8], [-10.21, 11.73, 44.83], [-8.62, 13.34, 44.68], [-6.79, 12.56, 43.54], [-9.34, 9.96, 43.05], [-8.67, 13.3, 41.15], [-6.87, 15.07, 40.67], [-9.41, 9.92, 39.52], [-7.82, 11.53, 39.37], [-5.64, 13.71, 37.4], [-7.23, 12.1, 37.25], [-9.09, 12.88, 36.1], [-10.94, 11.21, 35.52], [-6.91, 11.99, 33.97], [-8.73, 10.28, 33.24], [-10.57, 11.06, 32.28], [-7.83, 13.85, 32.25]], "largest_force_eV_per_A": 0.02}, "notes_on_the_results": {"warnings": ["Alone, the slab of AlSb has states deep in its gap, as a face that isn't fully reconstructed does. Its bare levels, the dipole and the work may therefore be far from a real surface's, and so may the line-up where the crystals hardly bond.", "The joined cell has rearranged, moving an atom of S in BiCuS₂ by 1.9 Å, and another search could end elsewhere.", "Alone, the slab of AlSb has rearranged, moving an atom of Al by 1.8 Å. Its bare levels are that slab's, and the work is measured against it.", "The comparison with measurements had no search of the whole zone, and took every spin–orbit shift from r²SCAN, so it doesn't test how the edges of BiCuS₂ are found here."], "why_null": "Values of other_endings that aren't known to be sound are left out."}, "run_times": ["structure search with the learned potential PET-MAD and D3 (256 atoms): 712 s on 16 vCPUs (AMD EPYC).", "r²SCAN+rVV10 potentials and edges of a bulk crystal in our DFT code, 2 runs (2 to 16 atoms): 8 to 9 s each on 16 vCPUs (AMD EPYC).", "HSE06 band edges of a bulk crystal in our DFT code (2 atoms): 15 s on 16 vCPUs (AMD EPYC).", "HSE06 band edges of a bulk crystal in our DFT code (16 atoms): 8 s on 60 vCPUs (AMD EPYC).", "r²SCAN+rVV10 relaxation of a slab in our DFT code, 2 runs (256 atoms): 2,462 to 2,504 s each on 60 vCPUs (Intel Xeon).", "r²SCAN+rVV10 single point of a slab in our DFT code, 2 runs (256 atoms): 465 to 484 s each on 60 vCPUs (AMD EPYC, Intel Xeon).", "r²SCAN+rVV10 relaxation of a slab in our DFT code, 3 runs (96 to 160 atoms): 269 to 317 s each on 16 vCPUs (AMD EPYC).", "r²SCAN+rVV10 single point of a slab in our DFT code, 3 runs (96 to 160 atoms): 89 to 155 s each on 16 vCPUs (AMD EPYC, Intel Xeon).", "HSE06 band edges of AlSb, at listed points and over the zone, in our DFT code (2 atoms): 10 s on 16 vCPUs (AMD EPYC).", "HSE06 band edges of BiCuS₂, at listed points and over the zone, in our DFT code (16 atoms): 25 s on 16 vCPUs (AMD EPYC).", "HSE06 band edges of BiCuS₂ over the zone, without and with spin–orbit coupling, each started from r²SCAN, in our DFT code (16 atoms): 782 s on 16 vCPUs (Intel Xeon)."]}